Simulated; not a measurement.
{"formula": "Y2ZnRhO6", "space_group": "P2_1/c", "property": "effective masses", "method": {"name": "r²SCAN without spin–orbit coupling or phonons, as the bare bands' conductivity masses, averaged over each edge's carriers at 300 K", "program": "The DFT code and BoltzTraP2 26.3.1"}, "notes": ["A carrier's mass is the harmonic mean over directions.", "The distance to the next band is the least at one k-point, among the states within 0.1 eV of the edge.", "The moments are held in their order, which a real crystal may have lost at 300 K. Another order, even of nearly the same energy, can halve or double a heavy mass.", "Values are capped at 50 mₑ. A heavier mass is only rough, and the interpolation's noise can make it far too light.", "The remaining notes are on the crystal's structure and ground state.", "r²SCAN can choose the wrong magnetic order, or give one to a crystal that really has none."], "caution": "Some of these results are doubtful; see the notes after them.", "values": {"electron_mass_mₑ": 14, "electron_masses_by_direction_mₑ": {"along b": 6.5, "at 20° from [101]": 28, "at 15° from [10−1]": "over 50"}, "electron_density_of_states_mass_mₑ": 17, "effective_density_of_conduction_states_at_300_K_per_cm3": 1.8e+21, "distance_to_the_next_conduction_band_of_its_spin_eV": 0.0, "hole_mass_mₑ": 6.6, "hole_masses_by_direction_mₑ": {"along b": 3.9, "at 10° from a": 7.2, "at 10° from the normal to the ab plane": 18}, "hole_density_of_states_mass_mₑ": 11, "effective_density_of_valence_states_at_300_K_per_cm3": 9.5e+20, "distance_to_the_next_valence_band_of_its_spin_eV": 0.0}, "structure": {"cell": {"a": 5.297, "b": 5.68, "c": 9.204, "beta": 124.44}, "sites": [["Y", "4e", 0.2215, 0.0775, 0.747], ["Zn", "2a", 0, 0, 0], ["Rh", "2d", 0.5, 0, 0.5], ["O", "4e", 0.1266, 0.1917, 0.44], ["O", "4e", 0.2603, 0.7022, 0.4373], ["O", "4e", 0.3765, 0.0428, 0.2546]], "relaxed_in": "r²SCAN", "starting_structure": "a guess, made by putting other elements into another crystal's structure, and relaxing or resizing it with learned potentials"}, "ground_state": {"method": "r²SCAN", "program": "dft", "energy_above_hull_meV_per_atom": 39, "magnetic_order": "antiferromagnetic"}, "notes_on_the_results": {"notes": ["Electrons: 6.51 mₑ along b, 28.1 at 20° from [101] and 54 at 15° from [10−1], with a harmonic mean of 14.5. Their density-of-states mass, with all bands and valleys, is 17.2 mₑ. At the edge's own wavevector, the next band of its spin lies 0.05 eV higher. Among the states within 0.1 eV of the edge, that vertical distance falls to zero.", "The gap of these bands, 0.29 eV, is well under HSE06's, 1.59, but HSE06 can overstate the gaps of such compounds, so either may be the nearer.", "The real crystal may be a metal, without these band edges.", "The magnetic cell is twice as large as the crystal's primitive cell. That folds the bands, so the next band can be the same one, brought from another wavevector.", "The remaining notes are on the crystal's structure and ground state.", "Without a U, the gap in r²SCAN of a compound with moments on an open d shell can be several times too narrow.", "The ground state leaves out spin–orbit coupling, which is strong on Rh, and can change or remove the moments, and with them the order and any gap."], "on_the_method": {"known_error": "We have no test on magnets or on bands as narrow as its electrons' and holes', whose masses depend strongly on the functional, and whose real carriers often hop as small polarons."}}, "run_times": {"this_property": ["r²SCAN single point with band energies, 6 runs (40 atoms, 210 k-points, spin-polarised): from 78 s (bands at 2 k-points) to 3.8 min (bands at 262 k-points) on 16 vCPUs (AMD EPYC), summing to 15 min.", "BoltzTraP2, band interpolation and Boltzmann transport (40 atoms, 20 bands, 335 irreducible k-points): 7 s on 4 vCPUs (AMD EPYC).", "Together these used 3.9 vCPU-hours."]}}